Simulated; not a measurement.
{"formula": "Y3Sc2S7", "space_group": "Cm", "property": "orbital make-up of the electronic states", "method": {"name": "r²SCAN, with Löwdin's projections of the states", "program": "our DFT code", "known_error": "In our tests on 61 crystals, our DFT code and VASP agreed within 0.05 eV on a centre and 1 point on a share nine times in ten, but another choice of orbitals often changes a share by 10 to 60% of itself, and typically moves a centre by 0.1 eV, or by 0.3 for an early metal's d and 0.7 for a metal's p."}, "notes": ["Our DFT code projects the states on free atoms' orbitals, made orthogonal by Löwdin's method, and our own script averages over energy, so counts and shares are approximate.", "A shell's centre is the mean energy of the middle 80% of its filled states, over all its element's atoms, and its marks are the means around their 10% and 90% points. Its count includes its share of the bonds, so a formally empty shell has one too.", "Energies are from the Fermi level, and states are counted down to −17 eV. A shell may have gaps between its marks, so its centre is a mean and needn't be a level. Weight in a distant band can pull a mark far out, and the centre too.", "Densities of states are of both spins, and are converged to about 5%, except beside narrow peaks and in dips. Those at the Fermi level are averaged over about 0.1 eV, so beside a steep edge they take in its tail.", "The rest of the states lies in shells that aren't named, such as most elements' outer s, or in no orbital, as between the atoms. Most metals' empty p shells aren't projected on, so their neighbours' counts and shares take in part of that weight.", "The d shells of Y and Sc are wide enough to take in part of the neighbours' states, so their weight in the filled states and at the Fermi level can be too high."], "caution": "The crystal's structure or ground state is in some doubt; see the notes after the results.", "structure": {"cell": {"a": 12.38, "b": 3.736, "c": 11.398, "beta": 104.43}, "sites": [["Y", "2a", 0, 0, 0], ["Y", "2a", 0.1872, 0, 0.7592], ["Y", "2a", 0.5855, 0, 0.383], ["Sc", "2a", 0.7773, 0, 0.156], ["Sc", "2a", 0.8863, 0, 0.5721], ["S", "2a", 0.1541, 0, 0.2216], ["S", "2a", 0.2335, 0, 0.5239], ["S", "2a", 0.3868, 0, 0.0858], ["S", "2a", 0.5386, 0, 0.6223], ["S", "2a", 0.6362, 0, 0.9336], ["S", "2a", 0.8526, 0, 0.7832], ["S", "2a", 0.9198, 0, 0.3609]], "relaxed_in": "r²SCAN", "starting_structure": "a guess, made by putting other elements into another crystal's structure, and relaxing or resizing it with learned potentials"}, "values": {"filled_shells": {"Y 4d": {"electrons_per_atom": 1.8, "centre_eV": null, "lower_mark_eV": null, "upper_mark_eV": -2.3}, "Sc 3d": {"electrons_per_atom": 1.7, "centre_eV": null, "lower_mark_eV": null, "upper_mark_eV": -1.0}, "S 3p": {"electrons_per_atom": 4.8, "centre_eV": -4.38, "lower_mark_eV": -5.9, "upper_mark_eV": -3.0}}, "states_at_the_fermi_level_per_eV_per_atom": 0.13, "mean_states_per_eV_per_atom_in_ranges_from_the_fermi_level": {"−1.5 to 0 eV": 0.056, "−0.3 to 0 eV": 0.12, "0 to 0.3 eV": 0.22, "0 to 1.5 eV": 0.64}, "shares_at_the_fermi_level_percent": {"Sc 3d": 51, "Y 4d": 34, "S 3p": 9, "the rest": 6}, "states_at_the_fermi_level_per_eV_per_atom_of_its_element": {"Y 4d": 0.17, "Sc 3d": 0.38, "S 3p": 0.02}}, "ground_state": {"method": "r²SCAN", "program": "our DFT code", "energy_above_hull_meV_per_atom": 6, "magnetic_order": "none"}, "notes_on_the_results": {"notes": ["Part of Y 4d lies far down, among the s bands, which pull its lower mark down to −13.7 eV, and can pull its centre too, which comes out at −5.46 eV, so neither is given as a value.", "Part of Sc 3d lies far down, among the s bands, which pull its lower mark down to −10.4 eV, and can pull its centre too, which comes out at −4.38 eV, so neither is given as a value.", "Within 1.5 eV of the Fermi level the density of states, per eV and atom and averaged over about 0.1 eV, is highest (1.01) at +1.10 eV. Unaveraged, it is under 0.002, as in a gap or a very light band, from about −2.08 to −1.03 eV.", "The remaining notes are on the crystal's structure and ground state.", "Learned potentials relaxed some other structures of this formula and put them higher, and DFT didn't calculate them, so one may still be lower."]}, "run_times": {"this_property": ["Our DFT code, r²SCAN single point with density of states (12 atoms, 400 k-points, 1,944-point k-mesh for the density of states): 1.7 min on 16 vCPUs (AMD EPYC)."]}}